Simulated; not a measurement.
{"formula": "Cs3Mn2H9", "space_group": "P6_3/mmc", "property": "orbital make-up of the electronic states", "method": {"name": "r²SCAN, with Löwdin's projections of the states", "program": "our DFT code", "known_error": "In our tests on 61 crystals, our DFT code and VASP agreed within 0.05 eV on a centre and 1 point on a share nine times in ten, but another choice of orbitals often changes a share by 10 to 60% of itself, and typically moves a centre by 0.1 eV, or by 0.3 for an early metal's d and 0.7 for a metal's p."}, "notes": ["Our DFT code projects the states on free atoms' orbitals, made orthogonal by Löwdin's method, and our own script averages over energy, so counts and shares are approximate.", "A shell's centre is the mean energy of the middle 80% of its filled states, over all its element's atoms, and its marks are the means around their 10% and 90% points. Its count includes its share of the bonds, so a formally empty shell has one too.", "Energies are from the valence-band top, and states are counted down to −12 eV, or −17 for Cs 5p. A shell may have gaps between its marks, so its centre is a mean and needn't be a level. Weight in a distant band can pull a mark far out, and the centre too.", "The shares of the highest filled and the lowest empty state are means over any states that are degenerate with them. Those within 0.3 eV can differ, since a flatter band nearby can outweigh that state.", "The rest of the states lies in shells that aren't named, such as most elements' outer s, or in no orbital, as between the atoms. Most metals' empty p shells aren't projected on, so their neighbours' counts and shares take in part of that weight.", "The empty d shell of Cs isn't projected on, so the other atoms' shares take in part of that weight.", "These states are calculated without spin–orbit coupling, which would split Cs 5p.", "The remaining notes are on the crystal's structure and ground state.", "r²SCAN can choose the wrong magnetic order, or give one to a crystal that really has none."], "caution": "The crystal's structure or ground state is in some doubt; see the notes after the results.", "structure": {"cell": {"a": 6.418, "c": 15.388}, "sites": [["Cs", "2b", 0, 0, 0.25], ["Cs", "4f", "1/3", "2/3", 0.0766], ["Mn", "4f", "1/3", "2/3", 0.6629], ["H", "6h", 0.5596, 0.1192, 0.25], ["H", "12k", 0.1993, 0.3986, 0.6094]], "relaxed_in": "r²SCAN", "starting_structure": "a guess, made by putting other elements into another crystal's structure, and relaxing or resizing it with learned potentials"}, "values": {"filled_shells": {"Cs 5p": {"electrons_per_atom": 6.0, "centre_eV": -8.83, "lower_mark_eV": -9.1, "upper_mark_eV": -8.4}, "Mn 3d": {"electrons_per_atom": 5.4, "centre_eV": -3.11, "lower_mark_eV": -4.5, "upper_mark_eV": -1.6}, "H 1s": {"electrons_per_atom": 1.4, "centre_eV": -3.15, "lower_mark_eV": -5.9, "upper_mark_eV": -1.4}}, "shares_within_0.3_eV_of_the_valence_band_top_percent": {"H 1s": 52, "Mn 3d": 37, "the rest": 11}, "shares_within_0.3_eV_of_the_conduction_band_bottom_percent": {"Mn 3d": 79, "H 1s": 5, "the rest": 16}, "shares_of_the_highest_filled_state_percent": {"H 1s": 54, "Mn 3d": 36, "the rest": 10}, "shares_of_the_lowest_empty_state_percent": {"Mn 3d": 74, "H 1s": 6, "the rest": 20}}, "ground_state": {"method": "r²SCAN", "program": "our DFT code", "energy_above_hull_meV_per_atom": 0, "magnetic_order": "antiferromagnetic"}, "notes_on_the_results": {"notes": ["The highest energy at which Cs 5p holds most of the states is −8.48 eV, and the next band begins 1.40 eV above that.", "The remaining notes are on the crystal's structure and ground state.", "Without a U, the gap in r²SCAN of a compound with moments on an open d shell can be several times too narrow."]}, "run_times": {"this_property": ["Our DFT code, r²SCAN single point with density of states (56 atoms, 36 k-points, 180-point k-mesh for the density of states, spin-polarised): 2.9 min on 16 vCPUs (Intel Xeon)."]}}